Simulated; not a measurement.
{"material": "Fm-3m Ir(100) on R-3m MgCN₂(01-12)", "family": "metals on semiconductors and insulators", "design": {"substrate": "MgCN2", "film": "Ir", "fit": 1}, "method": "One abrupt interface between two stoichiometric slabs in vacuum, at 0 K, with the film strained to the substrate. Indices are on the axes of each space group's standard setting. Each crystal was relaxed beforehand in r²SCAN+rVV10 in VASP. The learned potential PET-MAD ranked its faces and endings, and with D3 chose the arrangement, and but for magnetic metals and some other magnets set the film's thinning and inner displacements and each slab's far face, which DFT holds as they are. r²SCAN+rVV10 in our DFT code (PAW, 480 eV, dipole correction) relaxed up to 6 Å on each side of the interface, and the same atoms of each slab alone, for up to three pairs of endings. The values are those of the pair with the highest work of separation less the cost of its two cuts, which is the potential's less what the bare slabs gain in DFT. Band edges are those of the unstrained bulk crystals in HSE06, plus any spin–orbit shift from r²SCAN in VASP, lined up by the atoms' potentials in each slab's middle, and followed to the interface along any field there.", "check_against_measurements": {"summary": "The barriers were compared with published measurements on 249 pairs, whatever face was measured and with a pair's two barriers related by its measured gap, and were 0.45 eV off for electrons and 0.53 for holes (root mean square), with the largest misses on wide gaps. Their differences between two substrates under one metal beat predicting none, though for electrons only narrowly without the gaps of over 5 eV, but those between two metals on one substrate didn't: they were 0.44 eV off against 0.38, though 70% of those measured at 0.2 eV or more had the right sign. The works were compared with those of 62 pairs, mostly from liquid drops on ceramics or glass and then raised by 28% (the median by which the solid metals' calculated surface energies exceed their liquids' measured surface tensions), and were 0.76 J/m² too high on average, most of all on nitrides, SiC and diamond, and their differences were worse than predicting none (1.04 against 0.54 J/m²). The dipole is unchecked. Where two metals' barriers were calculated to differ by 0.65 eV or more, the measured difference was typically a third of that, so a ranking of metals is the calculation's, and may not hold in real contacts. The 25 electron barriers that were calculated at 0.6 eV or less, with 1.5 eV or more for holes, were 0.5 eV too low on average. About a fifth of the library was added after this comparison: most of its magnets, ordered alloys and semimetals, every crystal of over 24 atoms, and those with Pr, Nd or a noble gas. Eleven electron barriers with those metals, seven of them Cr's, were then 0.77 eV off, or 0.43 without Cr on BN, which was 2.2 eV too low. Three more were stopped unfinished.", "properties": {"electron barrier": {"bar": "missed, with an error in a change of substrate of 0.63 eV, against a bar of 0.40 and 1.31 for predicting no change", "least_change_taken_as_resolved": "0.65 eV"}, "hole barrier": {"bar": "missed, with an error in a change of substrate of 0.80 eV, against a bar of 0.40 and 1.71 for predicting no change", "least_change_taken_as_resolved": "0.8 eV"}}, "failed": {"a barrier's change between two metals on one substrate": "an error of 0.44 eV, against a bar of 0.40 and 0.38 for predicting no change", "work of separation": "an error in a change of 1.04 J/m², against a bar of 0.45 and 0.54 for predicting no change"}}, "known_limit": "Against measurements of liquid metals on crystals with a gap, this method's works of separation did worse than predicting no change. They are those of ideal, clean faces, and can be many times the measured ones, above all on diamond, SiC and nitrides. Our DFT code often warns that a k-mesh, which is shifted off Γ, lacks the crystal's symmetry. For 107 bulk crystals with that warning, the HSE06 gaps were within 0.1 eV of VASP's. Its effect on the slabs is untested.", "warnings": ["Nothing tests how far the two crystals would react in time, or whether this interface could be grown. Other faces, endings or oxygen contents can give very different values."], "substrate": {"formula": "MgCN2", "space_group": "R-3m", "lattice_lengths_A": [3.243, 3.243, 14.116], "face": "(01-12)", "cells_in_the_ending": 1, "outer_planes_before_relaxing": "N, MgC at 0.5 Å, N at 0.9 Å, N at 2.6 Å", "on_the_relaxed_bare_face": "each element's outermost atom lies at a depth of 0.0 Å for N, 0.3 Å for C and 0.5 Å for Mg", "hse06_gap_eV": 5.03, "r2scan_rvv10_gap_without_spin_orbit_coupling_eV": 4.21, "spin_orbit_coupling_included": false, "bare_ionisation_energy_eV": 6.16, "bare_electron_affinity_eV": 1.13}, "film": {"formula": "Ir", "space_group": "Fm-3m", "lattice_lengths_A": [3.833, 3.833, 3.833], "face": "(100)", "cells_in_the_ending": 1, "outer_planes_before_relaxing": "Ir, Ir at 1.9 Å", "note": "The lattice lengths are the unstrained crystal's, and the bare levels the strained film's.", "bare_work_function_eV": 5.74}, "fit": "7 cells of Ir(100) on 3 of MgCN₂(01-12), with [01-3] along [20-2-1], in 49.3 Å² and 133 atoms; the film is strained by +0.8% and −5.0% in the plane and +1.5% along its normal", "values": {"electron_barrier_eV": 2.63, "hole_barrier_eV": 2.39, "work_of_separation_J_per_m2": 1.2, "shortest_distance_across_A": 2.17, "interface_dipole_eV": 1.98}, "standard_errors": {}, "definitions": {"electron_barrier_eV": "The substrate's conduction edge less the Fermi level.", "hole_barrier_eV": "The Fermi level less the substrate's valence edge.", "work_of_separation_J_per_m2": "The energy to part the interface into two relaxed slabs, with the film still strained.", "shortest_distance_across_A": "The shortest distance between an atom of the substrate and one of the film.", "interface_dipole_eV": "How far joining raises the film's levels against the substrate's, from where a common vacuum level puts them."}, "search": ["the learned potential PET-MAD, with D3's dispersion, relaxed 32 placings, and has a work of separation of 1.01 J/m² for this one", "MgCN₂ ends, before relaxing and in one cell of its face, in N, MgC at 0.5 Å, N at 0.9 Å, N at 2.6 Å"], "other_endings": [], "bonding": "shortest distance across 2.17 Å (Ir–N, the film's atom first); contacts within 1.17 times their covalent radii and 0.7 Å of both atoms' shortest: Ir–N 6.1 per nm² at 2.17–2.24 Å, Ir–Mg 6.1 per nm² at 2.81–3.09 Å", "structure": {"cell_A": [[3.243, 5.064, 0.0], [-6.486, 5.064, 0.0], [0.0, 0.0, 44.8]], "symbols": "N Mg C N N Mg C N N Mg C N N Mg C N N Mg C N N Mg C N N Mg C N N Mg C N N Mg C N N Mg C N N Mg C N N Mg C N N Mg C N N Mg C N N Mg C N N Mg C N N Mg C N N Mg C N N Mg C N N Mg C N N Mg C N Ir Ir Ir Ir Ir Ir Ir Ir Ir Ir Ir Ir Ir Ir Ir Ir Ir Ir Ir Ir Ir Ir Ir Ir Ir Ir Ir Ir Ir Ir Ir Ir Ir Ir Ir Ir Ir Ir Ir Ir Ir Ir Ir Ir Ir Ir Ir Ir Ir", "substrate_atoms": 84, "positions_from_the_learned_potential_A": [[-1.62, 7.54, 7.26], [-3.24, 3.78, 7.7], [-1.62, 6.38, 7.59], [-1.62, 5.2, 7.96], [-3.24, 3.56, 9.84], [-4.87, 4.95, 10.2], [-3.24, 7.47, 10.25], [-3.24, 6.33, 10.66], [-4.86, 4.58, 12.38], [-3.24, 5.98, 12.83], [-1.62, 8.51, 12.83], [-1.62, 7.37, 13.29], [-0.0, 5.62, 14.99], [-1.62, 7.01, 15.44], [-3.24, 4.48, 15.44], [-3.24, 8.41, 15.9], [-1.62, 6.66, 17.6], [-3.24, 8.05, 18.05], [-1.62, 5.52, 18.05], [-4.86, 4.38, 18.51], [-3.24, 2.62, 20.24], [-4.86, 4.04, 20.62], [-3.24, 6.55, 20.7], [-3.24, 5.43, 21.18], [-1.6, 8.69, 22.82], [-3.25, 5.04, 23.32], [-1.63, 7.57, 23.29], [-1.64, 6.42, 23.73], [-4.87, 7.54, 7.26], [-3.24, 8.85, 7.7], [-4.86, 6.38, 7.59], [-4.86, 5.2, 7.96], [-3.24, 8.62, 9.84], [1.62, 4.95, 10.2], [-0.0, 2.41, 10.25], [-0.0, 1.26, 10.66], [1.62, 4.58, 12.38], [-0.0, 0.91, 12.83], [1.62, 3.44, 12.83], [-4.86, 7.37, 13.29], [-3.24, 5.62, 14.99], [-4.86, 7.01, 15.44], [-3.24, 9.55, 15.44], [0.0, 3.34, 15.9], [-4.86, 6.66, 17.6], [0.0, 2.99, 18.05], [-4.86, 5.52, 18.05], [1.62, 4.38, 18.51], [-3.23, 7.68, 20.23], [1.62, 4.04, 20.62], [0.01, 1.5, 20.68], [0.02, 0.36, 21.14], [1.65, 3.64, 22.75], [-3.23, 10.08, 23.28], [1.57, 2.54, 23.26], [-4.99, 6.49, 23.78], [-1.62, 2.48, 7.26], [-0.0, 3.78, 7.7], [-1.62, 1.31, 7.59], [1.62, 5.2, 7.96], [-0.0, 3.56, 9.84], [-1.62, 4.95, 10.2], [-0.0, 7.47, 10.25], [-0.0, 6.33, 10.66], [-1.62, 4.58, 12.38], [0.0, 5.98, 12.83], [-1.62, 3.44, 12.83], [-1.62, 2.3, 13.29], [-0.0, 0.56, 14.99], [-1.62, 1.95, 15.44], [-0.0, 4.48, 15.44], [-3.24, 3.34, 15.9], [-1.62, 1.59, 17.6], [-3.24, 2.99, 18.05], [1.62, 5.52, 18.05], [-1.62, 4.38, 18.51], [-0.0, 2.63, 20.23], [-1.62, 4.02, 20.65], [-0.01, 6.56, 20.7], [-0.02, 5.42, 21.16], [-1.63, 3.56, 22.89], [-0.0, 5.02, 23.28], [-1.62, 2.45, 23.39], [-1.61, 1.27, 23.78], [1.97, 5.61, 37.54], [-0.81, 2.36, 35.66], [1.97, 5.62, 33.72], [-0.81, 2.36, 31.76], [1.96, 5.62, 29.82], [-0.78, 2.35, 27.86], [1.9, 5.61, 25.81], [-2.66, 2.72, 37.54], [-2.2, 4.53, 35.66], [-2.67, 2.72, 33.72], [-2.2, 4.53, 31.76], [-2.66, 2.72, 29.82], [-2.18, 4.55, 27.89], [-2.66, 2.77, 26.06], [-0.34, 4.17, 37.54], [0.11, 5.98, 35.66], [-0.35, 4.17, 33.72], [0.11, 5.98, 31.76], [-0.34, 4.16, 29.8], [0.12, 5.98, 27.88], [-0.35, 4.17, 26.02], [-4.05, 4.89, 37.54], [-3.59, 6.7, 35.66], [-4.06, 4.89, 33.72], [-3.59, 6.7, 31.76], [-4.06, 4.89, 29.81], [-3.59, 6.71, 27.87], [-4.06, 4.85, 26.06], [-1.73, 6.34, 37.54], [-1.27, 8.15, 35.66], [-1.74, 6.34, 33.72], [-1.28, 8.15, 31.76], [-1.74, 6.34, 29.82], [-1.29, 8.13, 27.89], [-1.76, 6.32, 25.88], [1.04, 2.0, 37.54], [1.5, 3.81, 35.66], [1.04, 2.0, 33.72], [1.5, 3.81, 31.76], [1.05, 2.0, 29.81], [1.52, 3.82, 27.82], [1.08, 2.0, 25.9], [-3.12, 8.51, 37.54], [-5.91, 5.25, 35.66], [-3.13, 8.51, 33.72], [-5.91, 5.25, 31.76], [-3.13, 8.51, 29.81], [-5.93, 5.27, 27.88], [-3.1, 8.55, 26.01]], "relaxed_positions_A": [[-1.62, 7.54, 7.26], [-3.24, 3.78, 7.7], [-1.62, 6.38, 7.59], [-1.62, 5.2, 7.96], [-3.24, 3.56, 9.84], [-4.87, 4.95, 10.2], [-3.24, 7.47, 10.25], [-3.24, 6.33, 10.66], [-4.86, 4.58, 12.38], [-3.24, 5.98, 12.83], [-1.62, 8.51, 12.83], [-1.62, 7.37, 13.29], [0.0, 5.62, 14.99], [-1.62, 7.01, 15.44], [-3.24, 4.48, 15.44], [-3.24, 8.41, 15.9], [-1.62, 6.66, 17.6], [-3.24, 8.05, 18.05], [-1.62, 5.52, 18.05], [-4.86, 4.38, 18.51], [-3.25, 2.61, 20.21], [-4.87, 4.02, 20.65], [-3.25, 6.54, 20.7], [-3.25, 5.42, 21.19], [-1.62, 8.67, 22.8], [-3.27, 5.01, 23.37], [-1.64, 7.55, 23.27], [-1.65, 6.4, 23.73], [-4.87, 7.54, 7.26], [-3.24, 8.85, 7.7], [-4.86, 6.38, 7.59], [-4.86, 5.2, 7.96], [-3.24, 8.62, 9.84], [1.62, 4.95, 10.2], [-0.0, 2.41, 10.25], [-0.0, 1.26, 10.66], [1.62, 4.58, 12.38], [0.0, 0.91, 12.83], [1.62, 3.44, 12.83], [-4.86, 7.37, 13.29], [-3.24, 5.62, 14.99], [-4.86, 7.01, 15.44], [-3.24, 9.55, 15.44], [0.0, 3.34, 15.9], [-4.86, 6.66, 17.6], [0.0, 2.99, 18.05], [-4.86, 5.52, 18.05], [1.62, 4.38, 18.51], [-3.24, 7.66, 20.21], [1.62, 4.03, 20.64], [0.0, 1.49, 20.67], [0.01, 0.35, 21.12], [1.64, 3.65, 22.73], [-3.23, 10.05, 23.31], [1.55, 2.56, 23.25], [-5.03, 6.51, 23.77], [-1.62, 2.48, 7.26], [-0.0, 3.78, 7.7], [-1.62, 1.31, 7.59], [1.62, 5.2, 7.96], [-0.0, 3.56, 9.84], [-1.62, 4.95, 10.2], [-0.0, 7.47, 10.25], [-0.0, 6.33, 10.66], [-1.62, 4.58, 12.38], [0.0, 5.98, 12.83], [-1.62, 3.44, 12.83], [-1.62, 2.3, 13.29], [0.0, 0.56, 14.99], [-1.62, 1.95, 15.44], [0.0, 4.48, 15.44], [-3.24, 3.34, 15.9], [-1.62, 1.59, 17.6], [-3.24, 2.99, 18.05], [1.62, 5.52, 18.05], [-1.62, 4.38, 18.51], [-0.01, 2.62, 20.21], [-1.63, 4.0, 20.68], [-0.02, 6.55, 20.68], [-0.03, 5.42, 21.16], [-1.64, 3.53, 22.85], [-0.02, 4.99, 23.33], [-1.63, 2.42, 23.36], [-1.61, 1.26, 23.79], [2.0, 5.66, 37.55], [-0.78, 2.41, 35.68], [2.0, 5.67, 33.74], [-0.79, 2.41, 31.78], [1.99, 5.66, 29.84], [-0.76, 2.41, 27.86], [1.93, 5.65, 25.85], [-2.63, 2.77, 37.55], [-2.17, 4.58, 35.68], [-2.64, 2.77, 33.74], [-2.18, 4.58, 31.78], [-2.63, 2.78, 29.84], [-2.17, 4.59, 27.88], [-2.63, 2.81, 26.07], [-0.32, 4.22, 37.55], [0.14, 6.03, 35.68], [-0.32, 4.22, 33.74], [0.14, 6.03, 31.78], [-0.32, 4.22, 29.83], [0.15, 6.03, 27.88], [-0.32, 4.22, 26.04], [-4.02, 4.94, 37.55], [-3.56, 6.75, 35.68], [-4.03, 4.94, 33.74], [-3.56, 6.75, 31.78], [-4.04, 4.94, 29.83], [-3.55, 6.76, 27.86], [-4.03, 4.91, 26.07], [-1.71, 6.39, 37.55], [-1.25, 8.2, 35.68], [-1.71, 6.39, 33.74], [-1.25, 8.2, 31.78], [-1.72, 6.39, 29.83], [-1.26, 8.18, 27.89], [-1.73, 6.38, 25.9], [1.07, 2.05, 37.55], [1.53, 3.86, 35.68], [1.07, 2.05, 33.74], [1.53, 3.86, 31.78], [1.07, 2.05, 29.84], [1.53, 3.86, 27.82], [1.12, 2.05, 25.91], [-3.1, 8.56, 37.55], [-5.88, 5.3, 35.68], [-3.1, 8.56, 33.74], [-5.88, 5.3, 31.78], [-3.1, 8.57, 29.84], [-5.9, 5.31, 27.87], [-3.08, 8.59, 26.03]], "largest_force_eV_per_A": 0.068}, "run_times": ["structure search with the learned potential PET-MAD and D3 (133 atoms): 319 s on 16 vCPUs (Intel Xeon).", "r²SCAN+rVV10 potentials and edges of a bulk crystal in our DFT code (4 atoms): 4 s on 16 vCPUs (AMD EPYC).", "HSE06 band edges of a bulk crystal in our DFT code (4 atoms): 6 s on 16 vCPUs (AMD EPYC).", "r²SCAN+rVV10 relaxation of a slab in our DFT code, 3 runs (49 to 133 atoms): 43 to 573 s each on 16 vCPUs (Intel Xeon).", "r²SCAN+rVV10 single point of a slab in our DFT code, 3 runs (49 to 133 atoms): 88 to 249 s each on 16 vCPUs (Intel Xeon)."]}